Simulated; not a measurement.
{"property": "nucleation of a metal on a surface: a small cluster, flat against heaped", "metal": "Ir", "atoms": 4, "substrate": "Ti(0001)", "series": ["Ir clusters on Ti(0001), by the number of atoms", "Clusters of 4 atoms on Ti(0001), by the metal", "Clusters of 4 Ir atoms, by the substrate"], "slab": "The slab was cut from the bulk crystal, and its lowest 32 atoms are held. Its cell has 64 atoms.", "method": "Plane-wave PAW DFT, with a dipole correction, a 3×3 k-mesh and 0.15 eV of Gaussian smearing, from which the energies are extrapolated to none. PBEsol (cutoff 420 eV) chose the structures. r²SCAN+rVV10 (570 eV) and RPBE (420 eV) relaxed those again wherever they give a value, with no wider search. Each of these has its own lattice constant, with r²SCAN+rVV10's c/a. In the DFT code each final energy had a search for lower electronic states with collinear spins, which doesn't try every magnetic order. There is no spin–orbit, zero-point or thermal term, and no vibrations were calculated. The free atom is in each method's lowest state, which needn't be the real atom's.", "search": "The learned potentials PET-MAD-S v1.6.0 and PET-OMat-S v1.0.0 (with D3) relaxed 252 random, grown and altered starts, and any that split or came within 4.3 Å of its periodic image was dropped. PBEsol at 420 eV on a 2×2 k-mesh shifted off Γ began to relax 9 of their low structures, and went on with 5, of which 1 had the full settings. A potential also chose some of the relaxations' steps, but every structure here ends on DFT's own forces (at most 0.06 eV/Å, or 0.08 in the other relaxed methods).", "definitions": "A cluster is heaped if an atom sits on top of others, or stands over 1.2 Å above one and clearly further from the slab, so an upright one counts. Any other is called flat, and can be tilted, puckered or even three-dimensional. Either may be a saddle. One under which a bond of the slab has parted counts apart, as reacted. Reactions, alloying and defects weren't searched for. But for their difference, the energies are of the lower of flat and heaped, and a positive binding is a gain.", "known_errors": "This method missed our own marks against measurements. In r²SCAN+rVV10, dimers' binding on metals had a median error of 47% (0.09 eV; always guessing the measured median gives 34%), too strong in 6 of 14, with the right sign in 10 of 11 changes over 0.1 eV. Lone atoms' binding, nearly all on metals, had a median error of 26% (0.53 eV; always guessing the measured median gives 15%), too strong in 21 of 26, with the right sign in 48 of 62 changes over 0.1 eV. Whether the flat cluster of six is the lower gave the observed wetting in 50 of 59 pairs, and wrongly said 'wets' in 9 and 'does not wet' in 0, while guessing that metals alone are wetted gets 50. No nitride, silica or passivated face was among these. A search of twice the effort from another seed, on 25 random pairs of this sort, ended over 0.1 eV lower for 8 of 129 structures and as much higher for 1 (by at most 1.2 eV, or 11% of that one's binding against free atoms). It found 6 forms that the first hadn't, and missed 3. With a denser mesh (and a metal one layer thicker) or a wider sheet, the binding per atom of 12 clusters of four against free atoms moved by at most 0.09 eV (2%). Heaped less flat moved by at most 0.11 eV (10% of its mean size), but for one case whose new search missed the lowest heap, by 2.0 eV.", "doubts": ["Some of these results are doubtful; see the notes after them."], "energies_eV": {"binding per atom, against lone adatoms": {"PBEsol": -0.07, "r²SCAN+rVV10": 0.18, "RPBE": -0.1}, "binding of the last atom, against a lone adatom": {"PBEsol": -0.01, "r²SCAN+rVV10": 0.32, "RPBE": -0.04}, "energy per atom over the bulk metal": {"PBEsol": -0.8, "r²SCAN+rVV10": -0.64, "RPBE": -1.03}, "binding per atom, against free atoms": {"PBEsol": 9.18, "r²SCAN+rVV10": 8.22, "RPBE": 7.56}, "binding against two clusters, of 2 and 2 atoms": {"PBEsol": 0.21, "r²SCAN+rVV10": 0.44}}, "agreement_on_the_sign": {"binding per atom, against lone adatoms": "the methods disagree"}, "forms_not_found": {"heaped": "Of the heaped structures that PBEsol followed, 1 fell apart."}, "structures_in_PBEsol": {"surface_cell_ang": [[11.6, 0.0], [5.8, 10.05]], "flat": {"shape": "a line", "raised_atoms": 0, "distances_between_neighbours_ang": [2.64, 2.67, 2.7], "each_atom's_nearest_in_the_slab_ang": ["Ti 2.31, Ti 2.45, Ti 2.46", "Ti 2.35, Ti 2.40, Ti 2.64", "Ti 2.35, Ti 2.47, Ti 2.54", "Ti 2.37, Ti 2.46, Ti 2.54"], "heights_over_the_clean_slab's_highest_atom_but_H_ang": [1.63, 1.64, 1.68, 1.67], "largest_move_of_a_slab_atom_but_H_ang": 0.35, "atoms'_Hirshfeld_moments_muB": [0.0, 0.0, 0.0, 0.0], "moment_of_the_cell_muB": 10.6, "work_function_eV": 4.5, "binding_within_the_cluster_lifted_off_and_frozen_eV": 9.88, "binding_of_that_frozen_cluster_to_the_slab_eV": 26.82, "distance_to_its_periodic_image_ang": 5.8, "atoms_from_its_middle_ang": ["Ir -3.26 -2.25 -0.02", "Ir 3.36 2.10 -0.02", "Ir -1.28 -0.41 0.02", "Ir 1.18 0.57 0.02"], "nearest_slab_atoms_ang": ["Ti -4.65 -1.64 -1.76", "Ti 4.19 3.38 -1.80", "Ti -1.68 -1.78 -1.85", "Ti -0.28 0.91 -1.82", "Ti 2.73 0.75 -1.89", "Ti -3.16 -4.19 -1.53", "Ti -3.10 0.66 -1.38", "Ti 1.12 -1.55 -1.38", "Ti 1.36 3.18 -1.37", "Ti 5.41 0.96 -1.44"]}}, "lone_adatom": {"binding_against_the_free_atom_eV": {"PBEsol": 9.24, "r²SCAN+rVV10": 8.04, "RPBE": 7.67}, "in_PBEsol": {"each_atom's_nearest_in_the_slab_ang": ["Ti 2.36, Ti 2.36, Ti 2.39"], "heights_over_the_clean_slab's_highest_atom_but_H_ang": [1.62], "largest_move_of_a_slab_atom_but_H_ang": 0.16, "atoms'_Hirshfeld_moments_muB": [0.0], "moment_of_the_cell_muB": 13.6, "work_function_eV": 4.43}}, "free_atom's_unpaired_electrons": {"PBEsol": 3.0, "r²SCAN+rVV10": 3.0, "RPBE": 3.0}, "bulk_metal_cohesive_energy_eV": {"PBEsol": 8.38, "r²SCAN+rVV10": 7.58, "RPBE": 6.53}, "clean_slab_in_PBEsol": {"work_function_eV": 4.47}, "other_runs": "Those of the lone adatom, the clean slab and the other references are in this pair's record of two atoms, and each smaller cluster's in its own.", "notes_on_the_results": {"doubts": ["Under the lone adatom, the slab's own moment changed by -4 μB in PBEsol.", "Under the flat cluster of 3, the slab's own moment changed by -6 μB in PBEsol.", "Under the flat cluster, the slab's own moment changed by -7 μB in PBEsol.", "The program questioned the state or energy of the lone adatom in PBEsol (unconfirmed_state), the flat cluster of 3 in PBEsol (unconfirmed_state), the flat cluster in PBEsol (unconfirmed_state) and the clean slab in PBEsol (unconfirmed_state).", "The clean slab is magnetic in PBEsol, r²SCAN+rVV10 and RPBE, which may be an artefact, and the energies there include whatever of that magnetism the metal quenches."]}, "run_times": ["search for a cluster's structures on the learned potential PET-MAD-S v1.6.0 (68 atoms): 561 s on 8 vCPUs (AMD EPYC).", "search for a cluster's structures on the learned potential PET-OMat-S v1.0.0 (68 atoms): 712 s on 8 vCPUs (AMD EPYC).", "PBEsol points of a first look at a cluster (first steps chosen on PET-MAD-S v1.6.0, corrected to them), in the DFT code, 6 runs (68 atoms): 284 to 1,109 s each on 8 vCPUs (AMD EPYC, Intel Xeon).", "PBEsol points of a first look at a cluster (first steps chosen on PET-OMat-S v1.0.0, corrected to them), in the DFT code, 3 runs (68 atoms): 259 to 635 s each on 8 vCPUs (AMD EPYC, Intel Xeon).", "PBEsol points that relax a cluster (first steps chosen on PET-MAD-S v1.6.0, corrected to them), in the DFT code, 3 runs (68 atoms): 211 to 924 s each on 8 vCPUs (AMD EPYC, Intel Xeon).", "PBEsol points that relax a cluster (first steps chosen on PET-OMat-S v1.0.0, corrected to them), in the DFT code (68 atoms): 448 s on 8 vCPUs (Intel Xeon).", "PBEsol points that relax a cluster, with the search for lower states (first steps chosen on PET-MAD-S v1.6.0, corrected to them), in the DFT code (68 atoms): 2,071 s on 16 vCPUs (AMD EPYC).", "r²SCAN+rVV10 points that relax a cluster, with the search for lower states (first steps chosen on PET-MAD-S v1.6.0, corrected to them), in the DFT code (68 atoms): 1,622 s on 16 vCPUs (Intel Xeon).", "RPBE points that relax a cluster, with the search for lower states (first steps chosen on PET-MAD-S v1.6.0, corrected to them), in the DFT code (68 atoms): 478 s on 16 vCPUs (Intel Xeon).", "PBEsol single points of a cluster lifted off its slab, with the search for lower states, in the DFT code (4 atoms): 230 s on 8 vCPUs (Intel Xeon)."]}